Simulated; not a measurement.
{"series": "Guests on As's site in Al8SbAs7 (F-43m)", "what_changes": "the guest", "about": "These values are gathered from the members' own records, and the series may have further members that aren't given here. A pair of members is compared in the methods that have both. The methods disagree on it if two put it in opposite orders, each by more than any stated margin, and it's otherwise too close to tell if one is within that margin. Signs are counted likewise. A percentage is null where the mean size is within the margin. Agreement between methods doesn't show that they're right.", "quantities": [{"quantity": "the donor level, at which it stops being positive, in eV below the conduction-band bottom", "methods_and_checks": ["Each member is one guest atom in a supercell at one k-point, corrected for the cell's size, and usually by a larger cell in r²SCAN, which in narrow gaps has four. With VASP its structures were searched for in PBEsol and relaxed in r²SCAN, with rVV10 where that is named. The hybrids HSE06 and DD-RSH-CAM, in our DFT code, start mainly from those and from each other's, and r²SCAN's levels are set against HSE06's band edges, so the three aren't independent. Spin–orbit coupling is left out. Where an element has several sites, members may be on different ones. A value that isn't settled is left out, and the members' own records have further doubts. On 104 measured levels r²SCAN was 14% of the gap off on average, which passed our mark. It missed on 3d metals on a site and in Ge. On 105 measured levels HSE06 was 13% of the gap off on average, which passed our mark. It missed on 3d metals on a site, on interstitials and in Ge. On 98 measured levels DD-RSH-CAM was 16% of the gap off on average, which passed our mark. It missed on 3d metals on a site, on interstitials, in Ge, on single acceptors, on interstitial hydrogen and on 3d metals. The tests of the method as it's run here weren't blind: the calculation, and our rules for which values count, were refined after results on those cases had been seen, though nothing was fitted to them. In earlier blind tests against measurement, all three passed our mark on hydrogen and missed it on single donors, and r²SCAN passed it on 3d metals and missed it on single acceptors. A level in the gap is never negative, so the tally of signs says nothing here."], "members": [{"member": "H", "note": "It is (+2/0) in each method.", "r²SCAN": 1.02, "HSE06": 1.05, "DD-RSH-CAM": 1.12}, {"member": "B", "note": "None is counted, though there may be one, in each method."}, {"member": "C", "note": "None was found in each method."}, {"member": "N", "note": "None was found in each method."}, {"member": "O", "note": "It is (+1/−1) in each method.", "r²SCAN": 0.63, "HSE06": 0.66, "DD-RSH-CAM": 0.74}, {"member": "F", "note": "It is (+2/0) in each method.", "r²SCAN": 1.04, "HSE06": 1.05, "DD-RSH-CAM": 1.13}, {"member": "Si", "note": "None was found in each method."}, {"member": "P", "note": "None was found in each method."}, {"member": "S", "note": "A hydrogen-like model gives it in each method.", "r²SCAN": 0.03, "HSE06": 0.03, "DD-RSH-CAM": 0.03}, {"member": "Cl", "note": "It is (+2/0) in each method.", "r²SCAN": 0.71, "HSE06": 0.75, "DD-RSH-CAM": 0.82}, {"member": "Ge", "note": "None was found in r²SCAN. None is counted, though there may be one, in HSE06 and DD-RSH-CAM."}, {"member": "Se", "note": "A hydrogen-like model gives it in each method.", "r²SCAN": 0.03, "HSE06": 0.03, "DD-RSH-CAM": 0.03}, {"member": "Br", "note": "It is (+2/0) in each method.", "r²SCAN": 0.49, "HSE06": 0.53, "DD-RSH-CAM": 0.61}, {"member": "Sn", "note": "None is counted, though there may be one, in r²SCAN.", "HSE06": 1.38, "DD-RSH-CAM": 1.41}, {"member": "Te", "note": "A hydrogen-like model gives it in each method.", "r²SCAN": 0.03, "HSE06": 0.03, "DD-RSH-CAM": 0.03}, {"member": "I", "note": "A spread carrier makes it less sure in HSE06 and DD-RSH-CAM.", "r²SCAN": 0.24, "HSE06": 0.2, "DD-RSH-CAM": 0.26}, {"member": "Bi", "note": "None was found in each method."}], "agreement": {"margin": 0.05, "all methods": {"on_each_member's_sign": {"agree": 7, "disagree": 0, "too_close_to_tell": 3}, "on_each_pair's_order": {"agree": 41, "disagree": 0, "too_close_to_tell": 4}}, "DD-RSH-CAM against HSE06": {"on_each_member's_sign": {"agree": 7, "disagree": 0, "too_close_to_tell": 3}, "on_each_pair's_order": {"agree": 41, "disagree": 0, "too_close_to_tell": 4}, "mean_difference": 0.047, "mean_absolute_difference_as_percent_of_the_mean_size": 8.2, "mean_absolute_difference_in_changes_between_members_as_percent_of_their_mean_size": 6.9}, "r²SCAN against HSE06": {"on_each_member's_sign": {"agree": 6, "disagree": 0, "too_close_to_tell": 3}, "on_each_pair's_order": {"agree": 32, "disagree": 0, "too_close_to_tell": 4}, "mean_difference": -0.0122, "mean_absolute_difference_as_percent_of_the_mean_size": 4.4, "mean_absolute_difference_in_changes_between_members_as_percent_of_their_mean_size": 5.9}}}, {"quantity": "the acceptor level, at which it turns negative, in eV above the valence-band top", "methods_and_checks": ["Each member is one guest atom in a supercell at one k-point, corrected for the cell's size, and usually by a larger cell in r²SCAN, which in narrow gaps has four. With VASP its structures were searched for in PBEsol and relaxed in r²SCAN, with rVV10 where that is named. The hybrids HSE06 and DD-RSH-CAM, in our DFT code, start mainly from those and from each other's, and r²SCAN's levels are set against HSE06's band edges, so the three aren't independent. Spin–orbit coupling is left out. Where an element has several sites, members may be on different ones. A value that isn't settled is left out, and the members' own records have further doubts. On 104 measured levels r²SCAN was 14% of the gap off on average, which passed our mark. It missed on 3d metals on a site and in Ge. On 105 measured levels HSE06 was 13% of the gap off on average, which passed our mark. It missed on 3d metals on a site, on interstitials and in Ge. On 98 measured levels DD-RSH-CAM was 16% of the gap off on average, which passed our mark. It missed on 3d metals on a site, on interstitials, in Ge, on single acceptors, on interstitial hydrogen and on 3d metals. The tests of the method as it's run here weren't blind: the calculation, and our rules for which values count, were refined after results on those cases had been seen, though nothing was fitted to them. In earlier blind tests against measurement, all three passed our mark on hydrogen and missed it on single donors, and r²SCAN passed it on 3d metals and missed it on single acceptors. A level in the gap is never negative, so the tally of signs says nothing here."], "members": [{"member": "H", "r²SCAN": 1.54, "HSE06": 1.55, "DD-RSH-CAM": 1.61}, {"member": "B", "note": "None is counted, though there may be one, in r²SCAN. It isn't settled in HSE06 and DD-RSH-CAM."}, {"member": "C", "note": "A hydrogen-like model gives it in each method.", "r²SCAN": 0.08, "HSE06": 0.08, "DD-RSH-CAM": 0.08}, {"member": "N", "note": "None was found in each method."}, {"member": "O", "note": "It is (+1/−1) in each method.", "r²SCAN": 1.02, "HSE06": 1.01, "DD-RSH-CAM": 1.05}, {"member": "F", "note": "None was found in each method."}, {"member": "Si", "note": "A hydrogen-like model gives it in each method.", "r²SCAN": 0.08, "HSE06": 0.08, "DD-RSH-CAM": 0.08}, {"member": "P", "note": "None was found in each method."}, {"member": "S", "note": "None was found in each method."}, {"member": "Cl", "note": "None was found in each method."}, {"member": "Ge", "note": "A spread carrier makes it less sure in HSE06 and DD-RSH-CAM.", "r²SCAN": 0.29, "HSE06": 0.42, "DD-RSH-CAM": 0.52}, {"member": "Se", "note": "None was found in each method."}, {"member": "Br", "note": "None was found in each method."}, {"member": "Sn", "r²SCAN": 0.85, "HSE06": 0.76, "DD-RSH-CAM": 0.84}, {"member": "Te", "note": "None is counted, though there may be one, in each method."}, {"member": "I", "note": "None is counted, though there may be one, in each method."}, {"member": "Bi", "note": "None was found in each method."}], "agreement": {"margin": 0.05, "all methods": {"on_each_member's_sign": {"agree": 6, "disagree": 0}, "on_each_pair's_order": {"agree": 14, "disagree": 0, "too_close_to_tell": 1}}, "HSE06 against r²SCAN": {"on_each_member's_sign": {"agree": 6, "disagree": 0}, "on_each_pair's_order": {"agree": 14, "disagree": 0, "too_close_to_tell": 1}, "mean_difference": 0.00667, "mean_absolute_difference_as_percent_of_the_mean_size": 6.2, "mean_absolute_difference_in_changes_between_members_as_percent_of_their_mean_size": 10.9}, "DD-RSH-CAM against r²SCAN": {"on_each_member's_sign": {"agree": 6, "disagree": 0}, "on_each_pair's_order": {"agree": 14, "disagree": 0, "too_close_to_tell": 1}, "mean_difference": 0.0533, "mean_absolute_difference_as_percent_of_the_mean_size": 8.8, "mean_absolute_difference_in_changes_between_members_as_percent_of_their_mean_size": 13.5}}}, {"quantity": "formation energy from the elements at 0 K, with the Fermi level in mid-gap, in eV", "methods_and_checks": ["The guest comes from its element at 0 K, and any atom that it replaces returns to its own, so no compound limits their chemical potentials. The Fermi level is in the middle of HSE06's gap, and each method has its own lowest charge there. The elements have r²SCAN's structures and magnetic orders in each method, but for weak moments and moves worth under 0.05 eV, and any change that r²SCAN found in a larger supercell is added in each. Unless it's noted otherwise, the r²SCAN and rev-vdW-DF2 values are VASP's, shifted by our DFT code's difference from it on single points in r²SCAN. The HSE06 value comes from the same code and supercells as its levels, with no dispersion forces. The rev-vdW-DF2 value comes from single points in VASP on r²SCAN's structures and spins, at each charge within 0.5 eV of the lowest in r²SCAN. HSE06's and rev-vdW-DF2's formation energies haven't been checked against measurements."], "members": [{"member": "H", "r²SCAN": 3.36, "HSE06": 3.33, "rev-vdW-DF2": 2.78}, {"member": "B", "r²SCAN": 3.38, "HSE06": 3.37, "rev-vdW-DF2": 2.87}, {"member": "C", "r²SCAN": 2.12, "HSE06": 2.22, "rev-vdW-DF2": 1.69}, {"member": "N", "r²SCAN": 0.41, "HSE06": 0.63, "rev-vdW-DF2": -0.09}, {"member": "O", "r²SCAN": -1.56, "HSE06": -1.34, "rev-vdW-DF2": -1.9}, {"member": "F", "r²SCAN": -1.57, "HSE06": -1.44, "rev-vdW-DF2": -1.92}, {"member": "Si", "r²SCAN": 1.94, "HSE06": 1.89, "rev-vdW-DF2": 1.68}, {"member": "P", "r²SCAN": -0.16, "HSE06": -0.16, "rev-vdW-DF2": -0.22}, {"member": "S", "r²SCAN": -0.52, "HSE06": -0.45, "rev-vdW-DF2": -0.62}, {"member": "Cl", "note": "The charge in mid-gap is +2 in r²SCAN, +2 in HSE06, 0 in rev-vdW-DF2.", "r²SCAN": 0.81, "HSE06": 1.0, "rev-vdW-DF2": 0.57}, {"member": "Ge", "r²SCAN": 1.76, "HSE06": 1.74, "rev-vdW-DF2": 1.56}, {"member": "Se", "r²SCAN": -0.37, "HSE06": -0.35, "rev-vdW-DF2": -0.34}, {"member": "Br", "r²SCAN": 1.26, "HSE06": 1.3, "rev-vdW-DF2": 1.19}, {"member": "Sn", "note": "The charge in mid-gap is 0 in r²SCAN, −1 in HSE06, 0 in rev-vdW-DF2.", "r²SCAN": 2.54, "HSE06": 2.5, "rev-vdW-DF2": 2.32}, {"member": "Te", "r²SCAN": 0.35, "HSE06": 0.31, "rev-vdW-DF2": 0.44}, {"member": "I", "r²SCAN": 1.96, "HSE06": 1.93, "rev-vdW-DF2": 1.88}, {"member": "Bi", "r²SCAN": 1.53, "HSE06": 1.46, "rev-vdW-DF2": 1.53}], "agreement": {"margin": 0.1, "all methods": {"on_each_member's_sign": {"agree": 16, "disagree": 0, "too_close_to_tell": 1}, "on_each_pair's_order": {"agree": 128, "disagree": 2, "too_close_to_tell": 6}}, "HSE06 against r²SCAN": {"on_each_member's_sign": {"agree": 17, "disagree": 0}, "on_each_pair's_order": {"agree": 131, "disagree": 0, "too_close_to_tell": 5}, "mean_difference": 0.0412, "mean_absolute_difference_as_percent_of_the_mean_size": 5.0, "mean_absolute_difference_in_changes_between_members_as_percent_of_their_mean_size": 6.1}, "rev-vdW-DF2 against r²SCAN": {"on_each_member's_sign": {"agree": 16, "disagree": 0, "too_close_to_tell": 1}, "on_each_pair's_order": {"agree": 129, "disagree": 1, "too_close_to_tell": 6}, "mean_difference": -0.225, "mean_absolute_difference_as_percent_of_the_mean_size": 15.9, "mean_absolute_difference_in_changes_between_members_as_percent_of_their_mean_size": 13.4}}}, {"quantity": "its charge with the Fermi level in mid-gap", "methods_and_checks": ["Each member is one guest atom in a supercell at one k-point, corrected for the cell's size, and usually by a larger cell in r²SCAN, which in narrow gaps has four. With VASP its structures were searched for in PBEsol and relaxed in r²SCAN, with rVV10 where that is named. The hybrids HSE06 and DD-RSH-CAM, in our DFT code, start mainly from those and from each other's, and r²SCAN's levels are set against HSE06's band edges, so the three aren't independent. Spin–orbit coupling is left out. Where an element has several sites, members may be on different ones. A value that isn't settled is left out, and the members' own records have further doubts. On 104 measured levels r²SCAN was 14% of the gap off on average, which passed our mark. It missed on 3d metals on a site and in Ge. On 105 measured levels HSE06 was 13% of the gap off on average, which passed our mark. It missed on 3d metals on a site, on interstitials and in Ge. On 98 measured levels DD-RSH-CAM was 16% of the gap off on average, which passed our mark. It missed on 3d metals on a site, on interstitials, in Ge, on single acceptors, on interstitial hydrogen and on 3d metals. The tests of the method as it's run here weren't blind: the calculation, and our rules for which values count, were refined after results on those cases had been seen, though nothing was fitted to them. In earlier blind tests against measurement, all three passed our mark on hydrogen and missed it on single donors, and r²SCAN passed it on 3d metals and missed it on single acceptors. In the tallies, a charge of 0 or two equal charges count as too close to tell."], "members": [{"member": "H", "r²SCAN": 0.0, "HSE06": 0.0, "DD-RSH-CAM": 0.0}, {"member": "B", "r²SCAN": -2.0, "HSE06": -2.0, "DD-RSH-CAM": -2.0}, {"member": "C", "r²SCAN": -1.0, "HSE06": -1.0, "DD-RSH-CAM": -1.0}, {"member": "N", "r²SCAN": 0.0, "HSE06": 0.0, "DD-RSH-CAM": 0.0}, {"member": "O", "r²SCAN": 1.0, "HSE06": 1.0, "DD-RSH-CAM": 1.0}, {"member": "F", "r²SCAN": 0.0, "HSE06": 0.0, "DD-RSH-CAM": 0.0}, {"member": "Si", "r²SCAN": -1.0, "HSE06": -1.0, "DD-RSH-CAM": -1.0}, {"member": "P", "r²SCAN": 0.0, "HSE06": 0.0, "DD-RSH-CAM": 0.0}, {"member": "S", "r²SCAN": 1.0, "HSE06": 1.0, "DD-RSH-CAM": 1.0}, {"member": "Cl", "r²SCAN": 2.0, "HSE06": 2.0, "DD-RSH-CAM": 2.0}, {"member": "Ge", "r²SCAN": -1.0, "HSE06": -1.0, "DD-RSH-CAM": -1.0}, {"member": "Se", "r²SCAN": 1.0, "HSE06": 1.0, "DD-RSH-CAM": 1.0}, {"member": "Br", "r²SCAN": 2.0, "HSE06": 2.0, "DD-RSH-CAM": 2.0}, {"member": "Sn", "r²SCAN": 0.0, "HSE06": -1.0, "DD-RSH-CAM": -1.0}, {"member": "Te", "r²SCAN": 1.0, "HSE06": 1.0, "DD-RSH-CAM": 1.0}, {"member": "I", "r²SCAN": 2.0, "HSE06": 2.0, "DD-RSH-CAM": 2.0}, {"member": "Bi", "r²SCAN": 0.0, "HSE06": 0.0, "DD-RSH-CAM": 0.0}], "agreement": {"all methods": {"on_each_member's_sign": {"agree": 11, "disagree": 0, "too_close_to_tell": 6}, "on_each_pair's_order": {"agree": 106, "disagree": 0, "too_close_to_tell": 30}}, "HSE06 against r²SCAN": {"on_each_member's_sign": {"agree": 11, "disagree": 0, "too_close_to_tell": 6}, "on_each_pair's_order": {"agree": 106, "disagree": 0, "too_close_to_tell": 30}, "mean_difference": -0.0588, "mean_absolute_difference_as_percent_of_the_mean_size": 6.7, "mean_absolute_difference_in_changes_between_members_as_percent_of_their_mean_size": 8.9}, "DD-RSH-CAM against r²SCAN": {"on_each_member's_sign": {"agree": 11, "disagree": 0, "too_close_to_tell": 6}, "on_each_pair's_order": {"agree": 106, "disagree": 0, "too_close_to_tell": 30}, "mean_difference": -0.0588, "mean_absolute_difference_as_percent_of_the_mean_size": 6.7, "mean_absolute_difference_in_changes_between_members_as_percent_of_their_mean_size": 8.9}}}, {"quantity": "the distance from the guest to its nearest atom at that charge, in Å", "methods_and_checks": ["It is VASP's, in the first supercell, after a search in PBEsol, and wasn't checked against measurement. Each functional relaxes from the last one's structure, and stops once it's predicted to gain under 8 meV more (16 in r²SCAN, after its first step), so distances may be a few hundredths of an Å off its own minimum, or still the last one's."], "members": [{"member": "H", "r²SCAN": 1.89}, {"member": "B", "r²SCAN": 2.1}, {"member": "C", "r²SCAN": 2.02}, {"member": "N", "r²SCAN": 2.02}, {"member": "O", "r²SCAN": 1.92}, {"member": "F", "r²SCAN": 1.9}, {"member": "Si", "r²SCAN": 2.42}, {"member": "P", "r²SCAN": 2.39}, {"member": "S", "r²SCAN": 2.45}, {"member": "Cl", "r²SCAN": 2.44}, {"member": "Ge", "r²SCAN": 2.42}, {"member": "Se", "r²SCAN": 2.54}, {"member": "Br", "r²SCAN": 2.73}, {"member": "Sn", "r²SCAN": 2.59}, {"member": "Te", "r²SCAN": 2.68}, {"member": "I", "r²SCAN": 2.84}, {"member": "Bi", "r²SCAN": 2.67}]}]}